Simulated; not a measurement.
{"formula": "VTc2O9", "space_group": "Cmc2_1", "property": "magnetic ground state among collinear orders", "method": {"name": "r²SCAN+rVV10", "program": "dft", "known_error": "On insulators without a U in our tests, it told rightly whether a magnet has a net moment or is an antiferromagnet in 124 of 135, missed measured ordered moments by 0.4 μB on average, and gave an order to 9 of 22 that really have none. Its competing phases and elements may have used any of our builds. Put on one zero, their energies agreed within 0.13 meV per atom in nine of ten, but about one magnetic run in fifty ended in another state."}, "notes": ["The moments are spins alone, and a site's is that within a sphere whose radius is about 0.4 of its atom's shortest bond.", "A label such as O1 counts that element's sites, in the structure's order.", "Without a U, the gap in r²SCAN+rVV10 of a compound with moments on an open d shell can be several times too narrow."], "caution": "Some of these results are doubtful; see the notes after them.", "values": {"magnetic_order": "antiferromagnetic", "kind_of_order_is_decided_in_this_method": true, "net_moment_μB_per_formula_unit": 0.0, "site_moments_μB": {"V": [0.52, -0.52], "O1": [0.1, -0.1]}, "list_of_orders": [{"order": "the ground state's order (spins opposed in none of the V–V pairs at 5.50 Å, all at 5.60 Å and half at 6.47 Å)", "energy_meV_per_magnetic_atom": -27}, {"order": "spins opposed in half of the V–V pairs at 5.50 Å, all at 5.60 Å and half at 6.47 Å", "energy_meV_per_magnetic_atom": -27}, {"order": "spins opposed in all of the V–V pairs at 5.50 Å, all at 5.60 Å and half at 6.47 Å", "energy_meV_per_magnetic_atom": -27}, {"order": "parallel spins", "energy_meV_per_magnetic_atom": 0}]}, "structure": {"cell": {"a": 5.58, "b": 14.423, "c": 8.75}, "sites": [["V", "4a", 0, 0.1169, 0], ["Tc", "4a", 0, 0.2242, 0.4192], ["Tc", "4a", 0, 0.4745, 0.0934], ["O", "4a", 0, 0.0659, 0.8423], ["O", "4a", 0, 0.1295, 0.5309], ["O", "4a", 0, 0.1926, 0.2317], ["O", "4a", 0, 0.3997, 0.242], ["O", "4a", 0, 0.4161, 0.9265], ["O", "8b", 0.2447, 0.212, 0.9634], ["O", "8b", 0.2517, 0.4536, 0.6052]], "relaxed_in": "r²SCAN+rVV10", "starting_structure": "a guess, made by putting other elements into another crystal's structure, and relaxing or resizing it with learned potentials"}, "ground_state": {"method": "r²SCAN+rVV10", "program": "dft", "energy_above_hull_meV_per_atom": 8}, "notes_on_the_results": {"notes": ["By their coarse meshes of k-points, the list's energies can be several meV off.", "Spins are parallel out to 5.52 Å, and opposed in all of the V–V pairs at 5.58 Å and in half at 6.45 Å. The spins form (110) layers 1.2 to 4.0 Å apart, two up and two down.", "This is the lowest state found from nine collinear starts. The list's distances and energies, per V, are from rougher runs with fewer k-points, on the structure relaxed from parallel spins. With the two compared states relaxed and with the full k-points, this state lies 32 meV per V below parallel spins. The list leaves out further states, from +0.2 up."]}}